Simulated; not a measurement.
{"material": "P-31m Ta₂N(10-10) on F-43m CuCl(110)", "family": "metals on semiconductors and insulators", "design": {"substrate": "CuCl", "film": "Ta2N", "fit": 1}, "method": "One abrupt interface between two stoichiometric slabs in vacuum, at 0 K, with the film strained to the substrate. Indices are on the axes of each space group's standard setting. Each crystal was relaxed beforehand in r²SCAN+rVV10 in VASP. The learned potential PET-MAD ranked its faces and endings, and with D3 chose the arrangement, and but for magnetic metals and some other magnets set the film's thinning and inner displacements and each slab's far face, which DFT holds as they are. r²SCAN+rVV10 in our DFT code (PAW, 480 eV, dipole correction) relaxed up to 6 Å on each side of the interface, and the same atoms of each slab alone, for up to three pairs of endings. The values are those of the pair with the highest work of separation less the cost of its two cuts, which is the potential's less what the bare slabs gain in DFT. Band edges are those of the unstrained bulk crystals in HSE06, plus any spin–orbit shift from r²SCAN in VASP, lined up by the atoms' potentials in each slab's middle, and followed to the interface along any field there.", "check_against_measurements": {"summary": "The barriers were compared with published measurements on 249 pairs, whatever face was measured and with a pair's two barriers related by its measured gap, and were 0.45 eV off for electrons and 0.53 for holes (root mean square), with the largest misses on wide gaps. Their differences between two substrates under one metal beat predicting none, though for electrons only narrowly without the gaps of over 5 eV, but those between two metals on one substrate didn't: they were 0.44 eV off against 0.38, though 70% of those measured at 0.2 eV or more had the right sign. The works were compared with those of 62 pairs, mostly from liquid drops on ceramics or glass and then raised by 28% (the median by which the solid metals' calculated surface energies exceed their liquids' measured surface tensions), and were 0.76 J/m² too high on average, most of all on nitrides, SiC and diamond, and their differences were worse than predicting none (1.04 against 0.54 J/m²). The dipole is unchecked. Where two metals' barriers were calculated to differ by 0.65 eV or more, the measured difference was typically a third of that, so a ranking of metals is the calculation's, and may not hold in real contacts. The 25 electron barriers that were calculated at 0.6 eV or less, with 1.5 eV or more for holes, were 0.5 eV too low on average. About a fifth of the library was added after this comparison: most of its magnets, ordered alloys and semimetals, every crystal of over 24 atoms, and those with Pr, Nd or a noble gas. Eleven electron barriers with those metals, seven of them Cr's, were then 0.77 eV off, or 0.43 without Cr on BN, which was 2.2 eV too low. Three more were stopped unfinished.", "properties": {"electron barrier": {"bar": "missed, with an error in a change of substrate of 0.63 eV, against a bar of 0.40 and 1.31 for predicting no change", "least_change_taken_as_resolved": "0.65 eV"}, "hole barrier": {"bar": "missed, with an error in a change of substrate of 0.80 eV, against a bar of 0.40 and 1.71 for predicting no change", "least_change_taken_as_resolved": "0.8 eV"}}, "failed": {"a barrier's change between two metals on one substrate": "an error of 0.44 eV, against a bar of 0.40 and 0.38 for predicting no change", "work of separation": "an error in a change of 1.04 J/m², against a bar of 0.45 and 0.54 for predicting no change"}}, "known_limit": "Against measurements of liquid metals on crystals with a gap, this method's works of separation did worse than predicting no change. They are those of ideal, clean faces, and can be many times the measured ones, above all on diamond, SiC and nitrides. Our DFT code often warns that a k-mesh, which is shifted off Γ, lacks the crystal's symmetry. For 107 bulk crystals with that warning, the HSE06 gaps were within 0.1 eV of VASP's. Its effect on the slabs is untested.", "warnings": ["Nothing tests how far the two crystals would react in time, or whether this interface could be grown. Other faces, endings or oxygen contents can give very different values."], "caution": "Some of these results are doubtful; see the notes after them.", "substrate": {"formula": "CuCl", "space_group": "F-43m", "lattice_lengths_A": [5.329, 5.329, 5.329], "face": "(110)", "cells_in_the_ending": 1, "outer_planes_before_relaxing": "CuCl, CuCl at 1.9 Å", "on_the_relaxed_bare_face": "each element's outermost atom lies at a depth of 0.0 Å for Cl and 1.1 Å for Cu", "hse06_gap_eV": 2.36, "r2scan_rvv10_gap_without_spin_orbit_coupling_eV": 0.94, "spin_orbit_coupling_included": true, "bare_ionisation_energy_eV": 5.84, "bare_electron_affinity_eV": 3.47}, "film": {"formula": "Ta2N", "space_group": "P-31m", "lattice_lengths_A": [5.279, 5.279, 4.923], "face": "(10-10)", "cells_in_the_ending": 1, "outer_planes_before_relaxing": "Ta₂N, Ta₂N at 1.5 Å", "on_the_relaxed_bare_face": "each element's outermost atom lies at a depth of 0.0 Å for N and 0.1 Å for Ta", "note": "The lattice lengths are the unstrained crystal's, and the bare levels the strained film's.", "bare_work_function_eV": 4.27}, "fit": "3 cells of Ta₂N(10-10) on 4 of CuCl(110), with [1-210] along [001], in 80.3 Å² and 177 atoms; the film is strained by +2.1% and +0.9% in the plane and −1.4% along its normal", "values": {"electron_barrier_eV": 0.93, "hole_barrier_eV": 1.43, "work_of_separation_J_per_m2": 2.12, "shortest_distance_across_A": 2.1, "interface_dipole_eV": -0.14}, "standard_errors": {}, "definitions": {"electron_barrier_eV": "The substrate's conduction edge less the Fermi level.", "hole_barrier_eV": "The Fermi level less the substrate's valence edge.", "work_of_separation_J_per_m2": "The energy to part the interface into two relaxed slabs, with the film still strained.", "shortest_distance_across_A": "The shortest distance between an atom of the substrate and one of the film.", "interface_dipole_eV": "How far joining raises the film's levels against the substrate's, from where a common vacuum level puts them."}, "search": ["the learned potential PET-MAD, with D3's dispersion, relaxed 32 placings, and has a work of separation of 2.32 J/m² for this one", "CuCl ends, before relaxing and in one cell of its face, in CuCl, CuCl at 1.9 Å", "Ta₂N ends, before relaxing and in one cell of its face, in Ta₂N, Ta₂N at 1.5 Å"], "other_endings": [], "bonding": "shortest distance across 2.10 Å (N–Cu, the film's atom first); contacts within 1.17 times their covalent radii and 0.7 Å of both atoms' shortest: N–Cu 6.2 per nm² at 2.10–2.28 Å, Ta–Cl 10.0 per nm² at 2.45–2.72 Å, Ta–Cu 14.9 per nm² at 2.61–2.94 Å", "structure": {"cell_A": [[0.0, 5.329, 0.0], [-15.073, 0.0, 0.0], [0.0, 0.0, 48.0]], "symbols": "Cu Cl Cu Cl Cu Cl Cu Cl Cu Cl Cu Cl Cu Cl Cu Cl Cu Cl Cu Cl Cu Cl Cu Cl Cu Cl Cu Cl Cu Cl Cu Cl Cu Cl Cu Cl Cu Cl Cu Cl Cu Cl Cu Cl Cu Cl Cu Cl Cu Cl Cu Cl Cu Cl Cu Cl Cu Cl Cu Cl Cu Cl Cu Cl Cu Cl Cu Cl Cu Cl Cu Cl Cu Cl Cu Cl Cu Cl Cu Cl Cu Cl Cu Cl Cu Cl Cu Cl Cu Cl Cu Cl Cu Cl Cu Cl Ta Ta N Ta Ta N Ta Ta N Ta Ta N Ta Ta N Ta Ta N Ta Ta N Ta Ta N Ta Ta N Ta Ta N Ta Ta N Ta Ta N Ta Ta N Ta Ta N Ta Ta N Ta Ta N Ta Ta N Ta Ta N Ta Ta N Ta Ta N Ta Ta N Ta Ta N Ta Ta N Ta Ta N Ta Ta N Ta Ta N Ta Ta N", "substrate_atoms": 96, "positions_from_the_learned_potential_A": [[-9.41, 2.87, 7.81], [-11.29, 3.62, 6.75], [-11.29, 4.48, 8.79], [-9.41, 0.84, 8.89], [-9.42, 2.54, 10.36], [-11.31, 3.78, 10.92], [-11.3, 0.0, 12.61], [-9.42, 1.33, 12.61], [-9.42, 2.66, 14.49], [-11.3, 4.0, 14.49], [-11.3, 0.0, 16.38], [-9.42, 1.33, 16.38], [-9.42, 2.66, 18.26], [-11.3, 4.0, 18.26], [-11.3, 0.0, 20.15], [-9.42, 1.33, 20.15], [-9.42, 2.66, 22.03], [-11.3, 4.0, 22.03], [-11.35, 0.01, 23.98], [-9.39, 1.27, 23.89], [-9.48, 3.26, 25.0], [-11.45, 3.93, 25.76], [-12.0, 4.47, 27.99], [-9.95, 1.45, 27.35], [-5.64, 2.87, 7.81], [-7.52, 3.62, 6.75], [-7.52, 4.48, 8.79], [-5.65, 0.84, 8.89], [-5.66, 2.54, 10.36], [-7.54, 3.78, 10.92], [-7.54, 0.0, 12.61], [-5.65, 1.33, 12.61], [-5.65, 2.66, 14.49], [-7.54, 4.0, 14.49], [-7.54, 0.0, 16.38], [-5.65, 1.33, 16.38], [-5.65, 2.66, 18.26], [-7.54, 4.0, 18.26], [-7.54, 0.0, 20.15], [-5.65, 1.33, 20.15], [-5.65, 2.66, 22.03], [-7.54, 4.0, 22.03], [-7.68, 5.01, 24.06], [-5.8, 1.25, 23.87], [-5.66, 3.37, 24.69], [-7.51, 3.86, 26.03], [-7.3, 4.75, 28.16], [-5.57, 1.15, 27.24], [-1.87, 2.87, 7.81], [-3.76, 3.62, 6.75], [-3.75, 4.48, 8.79], [-1.88, 0.84, 8.89], [-1.89, 2.54, 10.36], [-3.77, 3.78, 10.92], [-3.77, 0.0, 12.61], [-1.88, 1.33, 12.61], [-1.88, 2.66, 14.49], [-3.77, 4.0, 14.49], [-3.77, 0.0, 16.38], [-1.88, 1.33, 16.38], [-1.88, 2.66, 18.26], [-3.77, 4.0, 18.26], [-3.77, 0.0, 20.15], [-1.88, 1.33, 20.15], [-1.88, 2.66, 22.03], [-3.77, 4.0, 22.03], [-4.01, 5.17, 23.99], [-2.0, 1.16, 23.82], [-1.62, 3.15, 24.87], [-3.65, 3.76, 25.8], [-3.97, 2.87, 28.13], [-1.1, 0.99, 27.17], [-13.17, 2.87, 7.81], [-15.06, 3.62, 6.75], [-15.06, 4.48, 8.79], [-13.18, 0.84, 8.89], [-13.19, 2.54, 10.36], [-0.0, 3.78, 10.92], [0.0, 0.0, 12.61], [-13.19, 1.33, 12.61], [-13.19, 2.66, 14.49], [0.0, 4.0, 14.49], [0.0, 0.0, 16.38], [-13.19, 1.33, 16.38], [-13.19, 2.66, 18.26], [0.0, 4.0, 18.26], [0.0, 0.0, 20.15], [-13.19, 1.33, 20.15], [-13.19, 2.66, 22.03], [0.0, 4.0, 22.03], [-0.06, 5.22, 24.06], [-13.26, 1.24, 23.81], [-14.09, 3.2, 27.99], [-14.75, 3.71, 25.74], [-2.31, 4.65, 28.18], [-13.1, 1.15, 27.32], [-14.63, 0.18, 41.12], [-1.62, 2.07, 41.11], [-0.59, 3.79, 41.25], [-1.89, 4.7, 39.77], [-14.36, 2.87, 39.77], [-13.15, 1.12, 39.86], [-1.85, 1.99, 38.27], [-14.4, 0.26, 38.27], [-0.59, 3.79, 38.27], [-14.4, 2.91, 36.75], [-1.85, 4.67, 36.75], [-0.59, 1.13, 36.75], [-1.87, 2.03, 35.26], [-14.39, 0.22, 35.26], [-13.15, 3.79, 35.26], [-1.83, 4.67, 33.78], [-14.39, 2.91, 33.74], [-0.56, 1.13, 33.76], [-14.39, 0.26, 32.18], [-1.85, 2.01, 32.28], [-0.56, 3.79, 32.23], [-1.89, 4.7, 30.79], [-14.37, 2.88, 30.71], [-13.13, 1.13, 30.58], [-1.74, 2.03, 29.37], [-14.55, 0.18, 29.25], [-0.62, 3.77, 29.24], [-4.58, 0.18, 41.12], [-6.64, 2.07, 41.11], [-5.62, 3.79, 41.25], [-6.91, 4.7, 39.77], [-4.31, 2.87, 39.77], [-3.1, 1.12, 39.86], [-6.88, 1.99, 38.27], [-4.35, 0.26, 38.27], [-5.61, 3.79, 38.27], [-4.35, 2.91, 36.75], [-6.87, 4.67, 36.75], [-5.61, 1.13, 36.75], [-6.89, 2.03, 35.26], [-4.34, 0.22, 35.26], [-3.1, 3.79, 35.26], [-6.88, 4.67, 33.77], [-4.35, 2.9, 33.78], [-5.62, 1.12, 33.78], [-4.35, 0.23, 32.27], [-6.86, 2.01, 32.26], [-5.62, 3.79, 32.25], [-6.95, 4.69, 30.75], [-4.32, 2.87, 30.77], [-3.11, 1.13, 30.76], [-6.71, 2.02, 29.38], [-4.51, 0.21, 29.4], [-5.62, 3.79, 29.25], [-9.6, 0.18, 41.12], [-11.67, 2.07, 41.11], [-10.64, 3.79, 41.25], [-11.94, 4.7, 39.77], [-9.34, 2.87, 39.77], [-8.12, 1.12, 39.86], [-11.9, 1.99, 38.27], [-9.37, 0.26, 38.27], [-10.64, 3.79, 38.27], [-9.38, 2.91, 36.75], [-11.9, 4.67, 36.75], [-10.64, 1.13, 36.75], [-11.91, 2.03, 35.26], [-9.37, 0.22, 35.26], [-8.12, 3.79, 35.26], [-11.91, 4.67, 33.75], [-9.4, 2.91, 33.77], [-10.67, 1.13, 33.76], [-9.37, 0.25, 32.28], [-11.91, 1.99, 32.19], [-10.66, 3.8, 32.24], [-11.93, 4.69, 30.73], [-9.32, 2.9, 30.81], [-8.13, 1.15, 30.73], [-11.69, 2.09, 29.25], [-9.5, 0.2, 29.39], [-10.54, 3.8, 29.3]], "relaxed_positions_A": [[-9.41, 2.87, 7.81], [-11.29, 3.62, 6.75], [-11.29, 4.48, 8.79], [-9.41, 0.84, 8.89], [-9.42, 2.54, 10.36], [-11.31, 3.78, 10.92], [-11.3, 0.0, 12.61], [-9.42, 1.33, 12.61], [-9.42, 2.66, 14.49], [-11.3, 4.0, 14.49], [-11.3, 0.0, 16.38], [-9.42, 1.33, 16.38], [-9.42, 2.66, 18.26], [-11.3, 4.0, 18.26], [-11.3, 0.0, 20.15], [-9.42, 1.33, 20.15], [-9.42, 2.66, 22.03], [-11.3, 4.0, 22.03], [-11.46, -0.01, 23.96], [-9.4, 1.23, 23.85], [-9.48, 3.08, 25.12], [-11.35, 4.03, 25.81], [-12.04, 4.49, 28.06], [-9.87, 1.55, 27.39], [-5.64, 2.87, 7.81], [-7.52, 3.62, 6.75], [-7.52, 4.48, 8.79], [-5.65, 0.84, 8.89], [-5.66, 2.54, 10.36], [-7.54, 3.78, 10.92], [-7.54, 0.0, 12.61], [-5.65, 1.33, 12.61], [-5.65, 2.66, 14.49], [-7.54, 4.0, 14.49], [-7.54, 0.0, 16.38], [-5.65, 1.33, 16.38], [-5.65, 2.66, 18.26], [-7.54, 4.0, 18.26], [-7.54, 0.0, 20.15], [-5.65, 1.33, 20.15], [-5.65, 2.66, 22.03], [-7.54, 4.0, 22.03], [-7.68, 4.97, 24.09], [-5.82, 1.24, 23.83], [-5.63, 3.32, 24.76], [-7.49, 3.84, 26.04], [-7.32, 4.77, 28.16], [-5.61, 1.19, 27.22], [-1.87, 2.87, 7.81], [-3.76, 3.62, 6.75], [-3.75, 4.48, 8.79], [-1.88, 0.84, 8.89], [-1.89, 2.54, 10.36], [-3.77, 3.78, 10.92], [-3.77, 0.0, 12.61], [-1.88, 1.33, 12.61], [-1.88, 2.66, 14.49], [-3.77, 4.0, 14.49], [-3.77, 0.0, 16.38], [-1.88, 1.33, 16.38], [-1.88, 2.66, 18.26], [-3.77, 4.0, 18.26], [-3.77, 0.0, 20.15], [-1.88, 1.33, 20.15], [-1.88, 2.66, 22.03], [-3.77, 4.0, 22.03], [-4.02, 5.2, 24.03], [-2.0, 1.14, 23.8], [-1.58, 3.04, 24.95], [-3.61, 3.78, 25.78], [-3.91, 2.84, 28.12], [-1.01, 0.98, 27.16], [-13.17, 2.87, 7.81], [-15.06, 3.62, 6.75], [-15.06, 4.48, 8.79], [-13.18, 0.84, 8.89], [-13.19, 2.54, 10.36], [-0.0, 3.78, 10.92], [0.0, 0.0, 12.61], [-13.19, 1.33, 12.61], [-13.19, 2.66, 14.49], [0.0, 4.0, 14.49], [0.0, 0.0, 16.38], [-13.19, 1.33, 16.38], [-13.19, 2.66, 18.26], [0.0, 4.0, 18.26], [0.0, 0.0, 20.15], [-13.19, 1.33, 20.15], [-13.19, 2.66, 22.03], [0.0, 4.0, 22.03], [-0.04, 5.2, 24.08], [-13.28, 1.29, 23.83], [-14.06, 3.2, 28.03], [-14.73, 3.72, 25.74], [-2.34, 4.71, 28.18], [-13.04, 1.18, 27.31], [-14.63, 0.18, 41.15], [-1.62, 2.07, 41.15], [-0.6, 3.79, 41.29], [-1.89, 4.7, 39.8], [-14.37, 2.87, 39.81], [-13.15, 1.12, 39.9], [-1.86, 1.99, 38.3], [-14.4, 0.26, 38.31], [-0.59, 3.79, 38.3], [-14.41, 2.91, 36.79], [-1.85, 4.67, 36.79], [-0.59, 1.13, 36.79], [-1.87, 2.03, 35.29], [-14.39, 0.22, 35.29], [-13.15, 3.79, 35.29], [-1.85, 4.67, 33.79], [-14.38, 2.9, 33.77], [-0.57, 1.12, 33.78], [-14.41, 0.26, 32.2], [-1.85, 2.0, 32.29], [-0.58, 3.78, 32.27], [-1.9, 4.66, 30.78], [-14.39, 2.91, 30.73], [-13.15, 1.13, 30.61], [-1.75, 2.0, 29.39], [-14.54, 0.2, 29.27], [-0.63, 3.78, 29.28], [-4.58, 0.18, 41.15], [-6.65, 2.07, 41.15], [-5.62, 3.79, 41.29], [-6.92, 4.7, 39.8], [-4.32, 2.87, 39.81], [-3.1, 1.12, 39.9], [-6.88, 1.99, 38.3], [-4.35, 0.26, 38.31], [-5.62, 3.79, 38.3], [-4.36, 2.91, 36.79], [-6.88, 4.67, 36.79], [-5.62, 1.13, 36.79], [-6.89, 2.03, 35.29], [-4.35, 0.22, 35.29], [-3.1, 3.79, 35.29], [-6.9, 4.68, 33.78], [-4.34, 2.91, 33.78], [-5.62, 1.13, 33.8], [-4.36, 0.25, 32.29], [-6.87, 2.01, 32.26], [-5.62, 3.8, 32.29], [-6.92, 4.67, 30.74], [-4.34, 2.91, 30.75], [-3.11, 1.13, 30.77], [-6.72, 2.0, 29.38], [-4.49, 0.26, 29.4], [-5.62, 3.8, 29.28], [-9.61, 0.18, 41.15], [-11.67, 2.07, 41.15], [-10.64, 3.79, 41.29], [-11.94, 4.7, 39.8], [-9.34, 2.87, 39.81], [-8.13, 1.12, 39.9], [-11.91, 1.99, 38.3], [-9.38, 0.26, 38.31], [-10.64, 3.79, 38.3], [-9.38, 2.91, 36.79], [-11.9, 4.67, 36.79], [-10.64, 1.13, 36.79], [-11.92, 2.03, 35.29], [-9.37, 0.22, 35.29], [-8.13, 3.79, 35.29], [-11.92, 4.68, 33.77], [-9.4, 2.9, 33.8], [-10.67, 1.13, 33.78], [-9.36, 0.26, 32.3], [-11.92, 1.99, 32.22], [-10.66, 3.8, 32.29], [-11.93, 4.68, 30.76], [-9.33, 2.93, 30.83], [-8.14, 1.17, 30.72], [-11.7, 2.07, 29.28], [-9.51, 0.21, 29.42], [-10.56, 3.8, 29.36]], "largest_force_eV_per_A": 0.048}, "notes_on_the_results": {"warnings": ["The joined cell has rearranged, moving an atom of Cu in CuCl by 2.9 Å, and another search could end elsewhere.", "The crystals have begun to react or mix, and the values include that. These atoms have lost at least half of their shortest bonds to their own crystal, and are bonded to the other: 2 Cl of CuCl (from Cu to Ta) and 1 Cu of CuCl (from Cl to N)."]}, "run_times": ["structure search with the learned potential PET-MAD and D3 (177 atoms): 450 s on 16 vCPUs (AMD EPYC).", "r²SCAN+rVV10 potentials and edges of a bulk crystal in our DFT code (2 atoms): 4 s on 16 vCPUs (AMD EPYC).", "HSE06 band edges of a bulk crystal in our DFT code (2 atoms): 5 s on 16 vCPUs (AMD EPYC).", "r²SCAN+rVV10 relaxation of a slab in our DFT code, 3 runs (81 to 177 atoms): 96 to 1,234 s each on 16 vCPUs (AMD EPYC).", "r²SCAN+rVV10 single point of a slab in our DFT code, 3 runs (81 to 177 atoms): 69 to 540 s each on 16 vCPUs (AMD EPYC)."]}